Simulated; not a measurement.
{"formula": "Sc2NiRh3", "space_group": "R-3m", "property": "plasma frequency and Fermi velocity", "method": {"name": "r²SCAN", "program": "The DFT code and BoltzTraP2 26.3.1", "known_error": "In our tests on 28 metals, its plasma frequencies missed the measured ones by 13% in the median and were mostly too high, most of all in the magnets Fe and FeSn, at 1.7 and 2.6 times the measured."}, "notes": ["BoltzTraP2 interpolated the bands from 1652 irreducible k-points. The sums over the Fermi surface are at 300 K, without spin–orbit coupling. The plasma frequency is Drude's, unscreened. All electrons are taken to have one mean free path λ, which isn't calculated. Correlations that make electrons heavier are left out."], "values": {"plasma_frequency_eV": 3.57, "rms_fermi_velocity_1e5_m_per_s": 3.31, "resistivity_times_mean_free_path_1e-16_ohm_m2": 13.8, "lowest_plasma_frequency_eV": 3.54, "highest_plasma_frequency_eV": 3.59, "resistivity_times_mean_free_path_along_best_axis_1e-16_ohm_m2": 13.8, "resistivity_times_mean_free_path_along_worst_axis_1e-16_ohm_m2": 13.8}, "structure": {"cell": {"a": 5.2, "c": 11.877}, "sites": [["Sc", "6c", 0, 0, 0.3724], ["Ni", "3a", 0, 0, 0], ["Rh", "9d", 0.5, 0, 0.5]], "relaxed_in": "r²SCAN", "starting_structure": "a guess, made by putting other elements into a known structure and scaling its cell"}, "ground_state": {"method": "r²SCAN", "program": "dft", "energy_above_hull_meV_per_atom": 53, "magnetic_order": "none"}, "notes_on_the_results": {"notes": ["The plasma frequency is 3.59 eV in the ab plane and 3.54 along c, with a root mean square of 3.57. On their own k-mesh, these sums have 0.69 states per eV and atom at the Fermi level."]}, "run_times": {"this_property": ["r²SCAN single point with band energies, 5 runs (6 atoms, 8×8×8 k-mesh): from 11 s (bands at 100 k-points) to 23 s (bands at 320 k-points) on 4 vCPUs (AMD EPYC), summing to 1.7 min.", "r²SCAN single point with band energies, 2 runs (6 atoms, 8×8×8 k-mesh): 12 s (bands at 670 k-points) and 19 s (bands at 1,652 k-points) on 16 vCPUs (AMD EPYC).", "BoltzTraP2, band interpolation and Boltzmann transport, 4 runs (6 atoms, 6 bands): from 6 s (100 irreducible k-points) to 25 s (1,652 irreducible k-points) on 4 vCPUs (AMD EPYC), summing to 44 s.", "Together these used 18 vCPU-minutes."]}}